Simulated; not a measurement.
{"material": "Pbam Y₄C₅(010) on Pnma SrY₂O₄(100)", "family": "metals on semiconductors and insulators", "design": {"substrate": "SrY2O4", "film": "Y4C5", "fit": 1}, "method": "One abrupt interface between two stoichiometric slabs in vacuum, at 0 K, with the film strained to the substrate. Indices are on the axes of each space group's standard setting. Each crystal was relaxed beforehand in r²SCAN+rVV10 in VASP. The learned potential PET-MAD ranked its faces and endings, and with D3 chose the arrangement, and but for magnetic metals and some other magnets set the film's thinning and inner displacements and each slab's far face, which DFT holds as they are. r²SCAN+rVV10 in our DFT code (PAW, 480 eV, dipole correction) relaxed up to 6 Å on each side of the interface, and the same atoms of each slab alone, for up to three pairs of endings. The values are those of the pair with the highest work of separation less the cost of its two cuts, which is the potential's less what the bare slabs gain in DFT. Band edges are those of the unstrained bulk crystals in HSE06, plus any spin–orbit shift from r²SCAN in VASP, lined up by the atoms' potentials in each slab's middle, and followed to the interface along any field there.", "check_against_measurements": {"summary": "The barriers were compared with published measurements on 249 pairs, whatever face was measured and with a pair's two barriers related by its measured gap, and were 0.45 eV off for electrons and 0.53 for holes (root mean square), with the largest misses on wide gaps. Their differences between two substrates under one metal beat predicting none, though for electrons only narrowly without the gaps of over 5 eV, but those between two metals on one substrate didn't: they were 0.44 eV off against 0.38, though 70% of those measured at 0.2 eV or more had the right sign. The works were compared with those of 62 pairs, mostly from liquid drops on ceramics or glass and then raised by 28% (the median by which the solid metals' calculated surface energies exceed their liquids' measured surface tensions), and were 0.76 J/m² too high on average, most of all on nitrides, SiC and diamond, and their differences were worse than predicting none (1.04 against 0.54 J/m²). The dipole is unchecked. Where two metals' barriers were calculated to differ by 0.65 eV or more, the measured difference was typically a third of that, so a ranking of metals is the calculation's, and may not hold in real contacts. The 25 electron barriers that were calculated at 0.6 eV or less, with 1.5 eV or more for holes, were 0.5 eV too low on average. About a fifth of the library was added after this comparison: most of its magnets, ordered alloys and semimetals, every crystal of over 24 atoms, and those with Pr, Nd or a noble gas. Eleven electron barriers with those metals, seven of them Cr's, were then 0.77 eV off, or 0.43 without Cr on BN, which was 2.2 eV too low. Three more were stopped unfinished.", "properties": {"electron barrier": {"bar": "missed, with an error in a change of substrate of 0.63 eV, against a bar of 0.40 and 1.31 for predicting no change", "least_change_taken_as_resolved": "0.65 eV"}, "hole barrier": {"bar": "missed, with an error in a change of substrate of 0.80 eV, against a bar of 0.40 and 1.71 for predicting no change", "least_change_taken_as_resolved": "0.8 eV"}}, "failed": {"a barrier's change between two metals on one substrate": "an error of 0.44 eV, against a bar of 0.40 and 0.38 for predicting no change", "work of separation": "an error in a change of 1.04 J/m², against a bar of 0.45 and 0.54 for predicting no change"}}, "known_limit": "Against measurements of liquid metals on crystals with a gap, this method's works of separation did worse than predicting no change. They are those of ideal, clean faces, and can be many times the measured ones, above all on diamond, SiC and nitrides.", "warnings": ["Only those faces of SrY₂O₄ that have small cells were tried, so it may have one of lower energy.", "Nothing tests how far the two crystals would react in time, or whether this interface could be grown. Other faces, endings or oxygen contents can give very different values."], "caution": "Some of these results are doubtful; see the notes after them.", "substrate": {"formula": "SrY2O4", "space_group": "Pnma", "lattice_lengths_A": [10.03, 3.404, 11.889], "face": "(100)", "cells_in_the_ending": 1, "outer_planes_before_relaxing": "Sr, O at 0.4 Å, O at 1.2 Å, Y₂O at 1.7 Å (the cut goes through a plane of Sr₂, and leaves it partly filled, with Sr)", "on_the_relaxed_bare_face": "each element's outermost atom lies at a depth of 0.0 Å for Sr, 0.2 Å for O and 1.4 Å for Y", "hse06_gap_eV": 5.3, "r2scan_rvv10_gap_without_spin_orbit_coupling_eV": 4.25, "spin_orbit_coupling_included": true, "bare_ionisation_energy_eV": 5.04, "bare_electron_affinity_eV": -0.26}, "film": {"formula": "Y4C5", "space_group": "Pbam", "lattice_lengths_A": [6.567, 11.939, 3.661], "face": "(010)", "cells_in_the_ending": 1, "outer_planes_before_relaxing": "C, Y at 0.5 Å, C at 0.9 Å, C at 1.3 Å", "on_the_relaxed_bare_face": "each element's outermost atom lies at a depth of 0.0 Å for C and 0.4 Å for Y", "note": "The lattice lengths are the unstrained crystal's, and the bare levels the strained film's.", "bare_work_function_eV": 2.81}, "fit": "5 cells of Y₄C₅(010) on 3 of SrY₂O₄(100), with [102] along [010], in 121.4 Å² and 258 atoms; the film is strained by +4.5% and −3.4% in the plane and −0.1% along its normal", "values": {"electron_barrier_eV": 1.48, "hole_barrier_eV": 3.82, "work_of_separation_J_per_m2": 0.99, "shortest_distance_across_A": 2.15, "interface_dipole_eV": 1.58}, "standard_errors": {"electron_barrier_eV": 0.06, "hole_barrier_eV": 0.06, "interface_dipole_eV": 0.06}, "definitions": {"electron_barrier_eV": "The substrate's conduction edge less the Fermi level.", "hole_barrier_eV": "The Fermi level less the substrate's valence edge.", "work_of_separation_J_per_m2": "The energy to part the interface into two relaxed slabs, with the film still strained.", "shortest_distance_across_A": "The shortest distance between an atom of the substrate and one of the film.", "interface_dipole_eV": "How far joining raises the film's levels against the substrate's, from where a common vacuum level puts them.", "standard_errors": "Rough allowances for tied endings, a field in a slab, charge in r²SCAN's bands or a semimetal's gap on the k-mesh. They aren't statistical, and leave out the method's own error."}, "search": ["the learned potential PET-MAD, with D3's dispersion, relaxed 32 placings of 2 pairs of endings, and has a work of separation of 1.20 J/m² for this one", "SrY₂O₄ ends, before relaxing and in one cell of its face, in Sr, O at 0.4 Å, O at 1.2 Å, Y₂O at 1.7 Å (the cut goes through a plane of Sr₂, and leaves it partly filled, with Sr)", "Y₄C₅ ends, before relaxing and in one cell of its face, in C, Y at 0.5 Å, C at 0.9 Å, C at 1.3 Å"], "other_endings": ["in the same DFT with Y₄C₅ ending in Y, C at 0.5 Å, Y at 1.0 Å, C at 2.4 Å, which ranks 0.41 J/m² behind: electron barrier 2.03 eV, hole barrier 3.27 eV, dipole +1.37 eV and work of separation 0.67 J/m², with a bare work function of 3.15 eV for Y₄C₅ and Y–O nearest across (its joined cell's furthest atom, of Y, moved 0.73 Å)"], "bonding": "shortest distance across 2.15 Å (Y–O, the film's atom first); contacts within 1.17 times their covalent radii and 0.7 Å of both atoms' shortest: Y–O 4.9 per nm² at 2.15–2.99 Å, C–Sr 5.8 per nm² at 2.58–3.07 Å, C–Y 1.6 per nm² at 2.66–2.76 Å, Y–Sr 1.6 per nm² at 3.26–3.28 Å, Y–Y 0.8 per nm² at 4.09 Å", "structure": {"cell_A": [[-10.211, 0.0, 0.0], [-3.404, -11.888, 0.0], [0.0, 0.0, 44.8]], "symbols": "Sr O O Y Y O O O O Y Y O O Sr Sr O O Y Y O O O O Y Y O O Sr Sr O O Y Y O O O O Y Y O O Sr Sr O O Y Y O O O O Y Y O O Sr Sr O O Y Y O O O O Y Y O O Sr Sr O O Y Y O O O O Y Y O O Sr Sr O O Y Y O O O O Y Y O O Sr Sr O O Y Y O O O O Y Y O O Sr Sr O O Y Y O O O O Y Y O O Sr Sr O O Y Y O O O O Y Y O O Sr Sr O O Y Y O O O O Y Y O O Sr Sr O O Y Y O O O O Y Y O O Sr Y C Y C Y C C Y C Y C Y C Y C C Y C Y C Y C Y C C Y C Y C Y C Y C C Y C Y C Y C Y C C Y C Y C Y C Y C C Y C Y C Y C Y C C Y C Y C Y C Y C C Y C Y C Y C Y C C Y C Y C Y C Y C C Y C", "substrate_atoms": 168, "positions_from_the_learned_potential_A": [[-7.66, -9.97, 6.77], [-9.36, -8.26, 7.01], [-9.36, -11.66, 7.67], [-7.66, -7.23, 8.23], [-7.66, -1.28, 8.39], [-7.66, -5.08, 8.38], [-9.36, -2.43, 9.01], [-7.66, -9.36, 9.21], [-9.36, -6.92, 9.8], [-9.36, -10.53, 9.86], [-9.36, -4.61, 9.67], [-7.66, -0.23, 10.28], [-7.66, -3.83, 11.18], [-9.36, -1.87, 11.56], [-7.66, -7.66, 11.55], [-9.36, -9.82, 11.95], [-9.36, -6.18, 12.8], [-7.66, -10.56, 13.29], [-7.66, -4.63, 13.29], [-7.66, -0.92, 13.31], [-9.36, -3.37, 13.92], [-7.66, -8.52, 14.21], [-9.36, -10.97, 14.82], [-9.36, -7.26, 14.84], [-9.36, -1.33, 14.84], [-7.66, -5.71, 15.33], [-7.66, -2.09, 16.19], [-9.36, -4.16, 16.55], [-7.66, -10.11, 16.6], [-9.36, -8.03, 16.96], [-9.36, -11.66, 17.81], [-7.66, -7.27, 18.3], [-7.66, -1.31, 18.31], [-7.66, -5.02, 18.33], [-9.36, -2.57, 18.93], [-7.66, -9.32, 19.23], [-9.36, -6.87, 19.83], [-9.36, -10.57, 19.85], [-9.36, -4.62, 19.86], [-7.66, -0.23, 20.35], [-7.65, -3.87, 21.18], [-9.37, -1.74, 21.48], [-7.63, -7.81, 21.55], [-9.33, -9.77, 22.0], [-9.37, -6.23, 22.79], [-7.64, -10.56, 23.49], [-7.62, -4.7, 23.23], [-7.65, -0.97, 23.2], [-9.3, -3.49, 24.03], [-7.69, -8.54, 24.38], [-9.51, -10.95, 24.86], [-9.39, -7.29, 24.69], [-9.36, -1.36, 24.72], [-7.62, -5.79, 25.24], [-7.7, -1.12, 26.09], [-9.23, -4.46, 26.35], [-4.25, -9.97, 6.77], [-5.96, -8.26, 7.01], [-5.96, -11.66, 7.67], [-4.26, -7.23, 8.23], [-4.25, -1.28, 8.39], [-4.25, -5.08, 8.38], [-5.96, -2.43, 9.01], [-4.25, -9.36, 9.21], [-5.96, -6.92, 9.8], [-5.96, -10.53, 9.86], [-5.96, -4.61, 9.67], [-4.26, -0.23, 10.28], [-4.25, -3.83, 11.18], [-5.96, -1.87, 11.56], [-4.25, -7.66, 11.55], [-5.96, -9.82, 11.95], [-5.96, -6.18, 12.8], [-4.25, -10.56, 13.29], [-4.25, -4.63, 13.29], [-4.25, -0.92, 13.31], [-5.96, -3.37, 13.92], [-4.25, -8.52, 14.21], [-5.96, -10.97, 14.82], [-5.96, -7.26, 14.84], [-5.96, -1.33, 14.84], [-4.25, -5.71, 15.33], [-4.25, -2.09, 16.19], [-5.96, -4.16, 16.55], [-4.25, -10.11, 16.6], [-5.96, -8.03, 16.96], [-5.96, -11.66, 17.81], [-4.25, -7.27, 18.3], [-4.25, -1.31, 18.31], [-4.25, -5.02, 18.33], [-5.96, -2.57, 18.93], [-4.25, -9.32, 19.23], [-5.96, -6.87, 19.83], [-5.96, -10.57, 19.85], [-5.96, -4.62, 19.86], [-4.25, -0.23, 20.35], [-4.25, -3.89, 21.26], [-5.95, -1.76, 21.52], [-4.25, -7.78, 21.63], [-5.98, -9.81, 22.04], [-5.91, -6.24, 22.9], [-4.25, -10.52, 23.55], [-4.25, -4.67, 23.3], [-4.23, -0.95, 23.38], [-5.98, -3.41, 23.96], [-4.2, -8.39, 24.13], [-5.96, -11.05, 24.83], [-5.94, -7.42, 24.94], [-5.94, -1.29, 24.8], [-4.38, -5.82, 25.74], [-4.38, -2.14, 26.33], [-6.0, -4.11, 26.3], [-11.06, -9.97, 6.77], [-2.55, -8.26, 7.01], [-12.77, -11.66, 7.67], [-11.06, -7.23, 8.23], [-0.85, -1.28, 8.39], [-11.06, -5.08, 8.38], [-2.55, -2.43, 9.01], [-11.06, -9.36, 9.21], [-2.55, -6.92, 9.8], [-12.76, -10.53, 9.86], [-2.55, -4.61, 9.67], [-0.85, -0.23, 10.28], [-11.06, -3.83, 11.18], [-2.55, -1.87, 11.56], [-11.06, -7.66, 11.55], [-12.76, -9.82, 11.95], [-2.55, -6.18, 12.8], [-11.06, -10.56, 13.29], [-11.06, -4.63, 13.29], [-0.85, -0.92, 13.31], [-2.55, -3.37, 13.92], [-11.06, -8.52, 14.21], [-12.76, -10.97, 14.82], [-2.55, -7.26, 14.84], [-2.55, -1.33, 14.84], [-11.06, -5.71, 15.33], [-0.85, -2.09, 16.19], [-2.55, -4.16, 16.55], [-11.06, -10.11, 16.6], [-2.55, -8.03, 16.96], [-12.76, -11.66, 17.81], [-11.06, -7.27, 18.3], [-0.85, -1.31, 18.31], [-11.06, -5.02, 18.33], [-2.55, -2.57, 18.93], [-11.06, -9.32, 19.23], [-2.55, -6.87, 19.83], [-12.76, -10.57, 19.85], [-2.55, -4.62, 19.86], [-0.85, -0.23, 20.35], [-11.07, -3.86, 21.23], [-2.55, -1.7, 21.59], [-11.1, -7.74, 21.58], [-12.79, -9.81, 21.98], [-2.56, -6.17, 22.97], [-11.07, -10.57, 23.24], [-11.08, -4.62, 23.31], [-0.89, -0.96, 23.37], [-2.57, -3.45, 24.11], [-11.1, -8.49, 24.22], [-12.63, -10.96, 24.87], [-2.53, -7.34, 25.02], [-2.56, -1.3, 24.99], [-11.0, -5.75, 25.33], [-0.72, -2.1, 26.26], [-2.46, -4.22, 26.46], [-10.73, -8.51, 38.03], [-5.67, -6.1, 37.53], [-3.21, -6.14, 37.16], [-11.45, -7.84, 35.85], [-11.55, -10.39, 35.21], [-3.56, -5.67, 34.86], [-11.41, -8.0, 34.52], [-3.72, -8.02, 34.05], [-3.73, -5.41, 33.56], [-11.0, -8.56, 32.22], [-3.28, -8.6, 31.68], [-3.04, -6.28, 31.32], [-10.35, -9.19, 29.84], [-2.73, -9.05, 29.34], [-2.51, -6.58, 28.79], [-10.44, -9.26, 28.54], [-4.94, -6.53, 28.13], [-2.37, -7.08, 27.61], [-8.0, -6.13, 38.03], [-2.94, -3.72, 37.53], [-10.7, -3.76, 37.16], [-8.73, -5.46, 35.85], [-8.83, -8.01, 35.21], [-11.04, -3.29, 34.86], [-8.69, -5.62, 34.52], [-11.21, -5.64, 34.05], [-1.01, -3.04, 33.56], [-8.26, -6.19, 32.27], [-10.7, -6.16, 31.67], [-10.36, -3.69, 31.31], [-7.47, -7.07, 29.64], [-10.23, -6.69, 29.36], [-9.62, -4.33, 28.98], [-7.69, -6.61, 28.4], [-2.75, -4.05, 29.58], [-10.84, -4.29, 28.57], [-5.28, -3.75, 38.03], [-10.43, -1.34, 37.53], [-7.98, -1.38, 37.16], [-6.0, -3.08, 35.85], [-6.1, -5.63, 35.21], [-8.32, -0.91, 34.86], [-5.96, -3.24, 34.52], [-8.49, -3.26, 34.05], [-8.5, -0.66, 33.56], [-5.48, -3.72, 32.21], [-7.94, -3.73, 31.79], [-7.7, -1.31, 31.21], [-4.84, -5.05, 30.14], [-7.36, -4.48, 29.61], [-7.52, -1.99, 28.9], [-5.03, -4.24, 29.02], [-10.08, -1.86, 28.25], [-7.65, -2.75, 27.89], [-2.56, -1.37, 38.03], [-11.11, -10.85, 37.53], [-8.66, -10.89, 37.16], [-3.28, -0.71, 35.85], [-3.38, -3.25, 35.21], [-9.0, -10.42, 34.86], [-3.24, -0.87, 34.52], [-5.76, -0.88, 34.05], [-9.18, -10.17, 33.56], [-2.91, -1.35, 32.13], [-5.37, -1.27, 31.68], [-8.49, -10.83, 31.15], [-1.55, -1.98, 30.12], [-4.9, -1.76, 28.55], [-7.87, -11.21, 28.67], [-2.58, -1.74, 29.28], [-11.06, -10.93, 26.62], [-8.94, -11.28, 27.98], [-3.24, -10.89, 38.03], [-8.39, -8.48, 37.53], [-5.94, -8.52, 37.16], [-3.96, -10.22, 35.85], [-0.66, -0.88, 35.21], [-6.28, -8.04, 34.86], [-3.92, -10.38, 34.52], [-6.45, -10.39, 34.05], [-6.45, -7.79, 33.56], [-3.57, -10.94, 32.19], [-6.07, -10.82, 31.63], [-5.75, -8.42, 31.14], [-13.08, -11.53, 29.81], [-5.53, -11.3, 29.35], [-5.31, -8.92, 28.64], [-12.87, -11.4, 28.55], [-7.84, -8.96, 27.9], [-5.46, -8.74, 27.35]], "relaxed_positions_A": [[-7.66, -9.97, 6.77], [-9.36, -8.26, 7.01], [-9.36, -11.66, 7.67], [-7.66, -7.23, 8.23], [-7.66, -1.28, 8.39], [-7.66, -5.08, 8.38], [-9.36, -2.43, 9.01], [-7.66, -9.36, 9.21], [-9.36, -6.92, 9.8], [-9.36, -10.53, 9.86], [-9.36, -4.61, 9.67], [-7.66, -0.23, 10.28], [-7.66, -3.83, 11.18], [-9.36, -1.87, 11.56], [-7.66, -7.66, 11.55], [-9.36, -9.82, 11.95], [-9.36, -6.18, 12.8], [-7.66, -10.56, 13.29], [-7.66, -4.63, 13.29], [-7.66, -0.92, 13.31], [-9.36, -3.37, 13.92], [-7.66, -8.52, 14.21], [-9.36, -10.97, 14.82], [-9.36, -7.26, 14.84], [-9.36, -1.33, 14.84], [-7.66, -5.71, 15.33], [-7.66, -2.09, 16.19], [-9.36, -4.16, 16.55], [-7.66, -10.11, 16.6], [-9.36, -8.03, 16.96], [-9.36, -11.66, 17.81], [-7.66, -7.27, 18.3], [-7.66, -1.31, 18.31], [-7.66, -5.02, 18.33], [-9.36, -2.57, 18.93], [-7.66, -9.32, 19.23], [-9.36, -6.87, 19.83], [-9.36, -10.57, 19.85], [-9.36, -4.62, 19.86], [-7.66, -0.23, 20.35], [-7.65, -3.87, 21.19], [-9.36, -1.75, 21.49], [-7.62, -7.82, 21.58], [-9.34, -9.78, 21.98], [-9.36, -6.24, 22.8], [-7.63, -10.54, 23.49], [-7.61, -4.73, 23.24], [-7.63, -0.96, 23.2], [-9.28, -3.49, 24.03], [-7.65, -8.47, 24.23], [-9.5, -10.94, 24.87], [-9.38, -7.31, 24.69], [-9.33, -1.36, 24.73], [-7.61, -5.8, 25.27], [-7.65, -1.12, 26.08], [-9.25, -4.48, 26.36], [-4.25, -9.97, 6.77], [-5.96, -8.26, 7.01], [-5.96, -11.66, 7.67], [-4.26, -7.23, 8.23], [-4.25, -1.28, 8.39], [-4.25, -5.08, 8.38], [-5.96, -2.43, 9.01], [-4.25, -9.36, 9.21], [-5.96, -6.92, 9.8], [-5.96, -10.53, 9.86], [-5.96, -4.61, 9.67], [-4.26, -0.23, 10.28], [-4.25, -3.83, 11.18], [-5.96, -1.87, 11.56], [-4.25, -7.66, 11.55], [-5.96, -9.82, 11.95], [-5.96, -6.18, 12.8], [-4.25, -10.56, 13.29], [-4.25, -4.63, 13.29], [-4.25, -0.92, 13.31], [-5.96, -3.37, 13.92], [-4.25, -8.52, 14.21], [-5.96, -10.97, 14.82], [-5.96, -7.26, 14.84], [-5.96, -1.33, 14.84], [-4.25, -5.71, 15.33], [-4.25, -2.09, 16.19], [-5.96, -4.16, 16.55], [-4.25, -10.11, 16.6], [-5.96, -8.03, 16.96], [-5.96, -11.66, 17.81], [-4.25, -7.27, 18.3], [-4.25, -1.31, 18.31], [-4.25, -5.02, 18.33], [-5.96, -2.57, 18.93], [-4.25, -9.32, 19.23], [-5.96, -6.87, 19.83], [-5.96, -10.57, 19.85], [-5.96, -4.62, 19.86], [-4.25, -0.23, 20.35], [-4.26, -3.89, 21.25], [-5.94, -1.77, 21.52], [-4.25, -7.79, 21.64], [-5.95, -9.83, 22.03], [-5.92, -6.23, 22.88], [-4.23, -10.51, 23.56], [-4.26, -4.7, 23.32], [-4.23, -0.93, 23.37], [-5.98, -3.42, 24.0], [-4.2, -8.38, 24.12], [-5.95, -11.05, 24.8], [-5.92, -7.43, 25.0], [-5.92, -1.3, 24.79], [-4.36, -5.75, 25.58], [-4.38, -2.14, 26.34], [-6.0, -4.13, 26.36], [-11.06, -9.97, 6.77], [-2.55, -8.26, 7.01], [-12.77, -11.66, 7.67], [-11.06, -7.23, 8.23], [-0.85, -1.28, 8.39], [-11.06, -5.08, 8.38], [-2.55, -2.43, 9.01], [-11.06, -9.36, 9.21], [-2.55, -6.92, 9.8], [-12.76, -10.53, 9.86], [-2.55, -4.61, 9.67], [-0.85, -0.23, 10.28], [-11.06, -3.83, 11.18], [-2.55, -1.87, 11.56], [-11.06, -7.66, 11.55], [-12.76, -9.82, 11.95], [-2.55, -6.18, 12.8], [-11.06, -10.56, 13.29], [-11.06, -4.63, 13.29], [-0.85, -0.92, 13.31], [-2.55, -3.37, 13.92], [-11.06, -8.52, 14.21], [-12.76, -10.97, 14.82], [-2.55, -7.26, 14.84], [-2.55, -1.33, 14.84], [-11.06, -5.71, 15.33], [-0.85, -2.09, 16.19], [-2.55, -4.16, 16.55], [-11.06, -10.11, 16.6], [-2.55, -8.03, 16.96], [-12.76, -11.66, 17.81], [-11.06, -7.27, 18.3], [-0.85, -1.31, 18.31], [-11.06, -5.02, 18.33], [-2.55, -2.57, 18.93], [-11.06, -9.32, 19.23], [-2.55, -6.87, 19.83], [-12.76, -10.57, 19.85], [-2.55, -4.62, 19.86], [-0.85, -0.23, 20.35], [-11.06, -3.86, 21.21], [-2.55, -1.72, 21.6], [-11.09, -7.75, 21.59], [-12.77, -9.82, 21.98], [-2.55, -6.18, 22.95], [-11.06, -10.57, 23.25], [-11.07, -4.63, 23.3], [-0.85, -0.94, 23.36], [-2.57, -3.41, 24.03], [-11.1, -8.49, 24.21], [-12.6, -10.97, 24.89], [-2.53, -7.32, 25.01], [-2.54, -1.29, 24.96], [-11.01, -5.75, 25.27], [-0.73, -2.1, 26.2], [-2.5, -4.21, 26.39], [-10.74, -8.5, 38.13], [-5.68, -6.09, 37.63], [-3.23, -6.13, 37.25], [-11.46, -7.83, 35.94], [-11.56, -10.38, 35.31], [-3.57, -5.66, 34.96], [-11.42, -7.99, 34.61], [-3.74, -8.01, 34.14], [-3.74, -5.4, 33.66], [-11.01, -8.53, 32.28], [-3.28, -8.58, 31.74], [-3.07, -6.25, 31.4], [-10.35, -9.16, 29.86], [-2.78, -9.06, 29.4], [-2.56, -6.57, 28.85], [-10.48, -9.21, 28.57], [-5.04, -6.53, 28.38], [-2.45, -7.02, 27.64], [-8.02, -6.12, 38.13], [-2.96, -3.71, 37.63], [-10.72, -3.75, 37.25], [-8.74, -5.45, 35.94], [-8.84, -8.0, 35.31], [-11.06, -3.28, 34.96], [-8.7, -5.61, 34.61], [-11.22, -5.63, 34.14], [-1.02, -3.03, 33.66], [-8.3, -6.16, 32.32], [-10.74, -6.11, 31.73], [-10.4, -3.6, 31.47], [-7.51, -6.95, 29.8], [-10.27, -6.62, 29.39], [-9.96, -4.17, 29.13], [-7.83, -6.46, 28.57], [-2.75, -4.02, 29.64], [-10.93, -4.35, 28.31], [-5.29, -3.74, 38.13], [-10.44, -1.33, 37.63], [-7.99, -1.37, 37.25], [-6.02, -3.07, 35.94], [-6.12, -5.62, 35.31], [-8.33, -0.9, 34.96], [-5.98, -3.24, 34.61], [-8.5, -3.25, 34.14], [-8.51, -0.65, 33.66], [-5.53, -3.67, 32.27], [-7.99, -3.67, 31.86], [-7.73, -1.25, 31.28], [-4.84, -5.0, 30.23], [-7.48, -4.35, 29.67], [-7.52, -1.88, 28.91], [-5.09, -4.14, 29.15], [-10.26, -1.83, 28.23], [-7.82, -2.66, 27.96], [-2.57, -1.36, 38.13], [-11.12, -10.84, 37.63], [-8.67, -10.88, 37.25], [-3.29, -0.7, 35.94], [-3.39, -3.24, 35.31], [-9.01, -10.41, 34.96], [-3.25, -0.86, 34.61], [-5.78, -0.87, 34.14], [-9.19, -10.16, 33.66], [-2.94, -1.32, 32.24], [-5.38, -1.25, 31.75], [-8.48, -10.81, 31.24], [-1.58, -1.96, 30.29], [-4.86, -1.72, 28.55], [-7.85, -11.19, 28.78], [-2.44, -1.74, 29.26], [-10.97, -10.93, 26.62], [-8.85, -11.24, 27.97], [-3.25, -10.88, 38.13], [-8.4, -8.47, 37.63], [-5.95, -8.51, 37.25], [-3.98, -10.21, 35.94], [-0.67, -0.87, 35.31], [-6.29, -8.03, 34.96], [-3.93, -10.37, 34.61], [-6.46, -10.38, 34.14], [-6.47, -7.78, 33.66], [-3.59, -10.94, 32.29], [-6.09, -10.81, 31.74], [-5.78, -8.41, 31.21], [-13.04, -11.58, 29.96], [-5.56, -11.26, 29.44], [-5.33, -8.89, 28.73], [-13.03, -11.42, 28.68], [-7.84, -8.88, 28.15], [-5.5, -8.7, 27.42]], "largest_force_eV_per_A": 0.074}, "notes_on_the_results": {"warnings": ["The slab of SrY₂O₄ carries a field, by which its levels are put 0.39 eV lower at the interface than in its middle. The values are less sure for that.", "SrY₂O₄'s bare levels, and so the dipole, are those of its partly filled plane, and may be far from a real surface's. So may the line-up, where the crystals hardly bond.", "The joined cell has rearranged, moving an atom of Y in Y₄C₅ by 1.7 Å, and another search could end elsewhere.", "The crystals have begun to react or mix, and the values include that. These atoms have lost at least half of their shortest bonds to their own crystal, and are bonded to the other: 1 Y of Y₄C₅ (from C to O)."]}, "run_times": ["structure search with the learned potential PET-MAD and D3 (258 atoms): 599 s on 16 vCPUs (Intel Xeon).", "r²SCAN+rVV10 potentials and edges of a bulk crystal in our DFT code (28 atoms): 9 s on 16 vCPUs (AMD EPYC).", "HSE06 band edges of a bulk crystal in our DFT code (28 atoms): 7 s on 60 vCPUs (AMD EPYC).", "r²SCAN+rVV10 relaxation of a slab in our DFT code, 2 runs (258 atoms): 5,747 to 6,954 s each on 16 vCPUs (Intel Xeon).", "r²SCAN+rVV10 single point of a slab in our DFT code (258 atoms): 5,179 s on 60 vCPUs (Intel Xeon).", "r²SCAN+rVV10 relaxation of a slab in our DFT code, 4 runs (90 to 258 atoms): 137 to 1,786 s each on 16 vCPUs (Intel Xeon).", "r²SCAN+rVV10 single point of a slab in our DFT code, 2 runs (168 to 258 atoms): 204 to 594 s each on 60 vCPUs (Intel Xeon).", "r²SCAN+rVV10 single point of a slab in our DFT code, 2 runs (90 atoms): 83 to 132 s each on 16 vCPUs (AMD EPYC, Intel Xeon)."]}